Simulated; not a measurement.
{"formula": "SrAl2(P2O7)2", "space_group": "P-1", "property": "lattice thermal conductivity", "of": {"temperature_K": 300}, "method": {"name": "the phonons' Boltzmann equation with three-phonon, four-phonon and isotope scattering, and wave-like tunnelling between branches, on forces from r²SCAN", "program": "The DFT code, phono3py 4.13 and FourPhonon 1.3, with our own scripts for the force constants", "known_error": "In our test of r²SCAN near 300 K on 44 crystals that are bonded in three dimensions, it lay typically 13% above single crystals' measured values and 50% above polycrystals', and one in ten was off by a factor of 2."}, "notes": ["The crystal is taken as perfectly ordered, and any mixing of its elements on one kind of site, as in a solid solution, would usually lower the conductivity, and greatly if their masses differ widely.", "The conductivity is a mean over directions, for the perfect lattice as it is at 0 K, whether or not that survives to this temperature.", "The force constants were fitted to the forces in 142 randomly displaced supercells, with Born charges found by perturbation theory with r²SCAN.", "The strongest bonds set the cubic forces' share, which says little of a loosely held atom.", "The carriers' medians are weighted by the heat that each mode carries, and that of the free path needn't be the product of the other two. These medians follow whichever modes still carry the heat, so more scattering can raise them.", "Branches are counted from the lowest at each wavevector.", "The phonons' mesh has 315 wavevectors, and a listed mode's share of the heat is that of all its equivalent wavevectors together. The modes nearest Γ also stand for the longer waves that the mesh misses, so their shares, and those of the lowest frequencies, depend on the mesh.", "Tunnelling between branches is in the conductivity, and is left out of the shares of the heat and of the medians.", "Wavevectors q are in the reciprocal axes of the conventional cell.", "The remaining notes are on the crystal's structure and ground state.", "The gap in r²SCAN is typically 20 to 30% too narrow, by our tests."], "structure": {"cell": {"a": 4.694, "b": 6.964, "c": 7.624, "alpha": 89.66, "beta": 87.01, "gamma": 74.29}, "sites": [["Sr", "1a", 0, 0, 0], ["Al", "1b", 0, 0, 0.5], ["Al", "1e", 0.5, 0.5, 0], ["P", "2i", 0.0257, 0.3796, 0.2474], ["P", "2i", 0.3875, 0.2333, 0.6946], ["O", "2i", 0.0937, 0.1845, 0.3436], ["O", "2i", 0.1407, 0.6434, 0.916], ["O", "2i", 0.1803, 0.0976, 0.6953], ["O", "2i", 0.1987, 0.451, 0.6364], ["O", "2i", 0.3023, 0.442, 0.2011], ["O", "2i", 0.358, 0.8205, 0.4378], ["O", "2i", 0.4762, 0.2502, 0.8851]], "relaxed_in": "r²SCAN", "starting_structure": "a guess, made by putting other elements into another crystal's structure, and relaxing or resizing it with learned potentials"}, "values": {"conductivity_W_per_m_K": 4.2, "conductivity_by_axis_W_per_m_K": {"a": 4.8, "b": 4.8, "c": 2.9}, "principal_conductivities_W_per_m_K": [2.8, 4.9, 4.9], "isotopically_pure_conductivity_W_per_m_K": 4.2, "conductivity_in_100_nm_grains_W_per_m_K": 3.6, "conductivity_by_axis_within_one_100_nm_grain_W_per_m_K": {"a": 4.4, "b": 3.8, "c": 2.6}, "frequency_below_which_heat_is_carried_in_100_nm_grains_cm-1": {"50%": 136, "90%": 423}, "percent_of_heat_by_the_lowest_three_branches_in_100_nm_grains": 31, "lattice_thermal_diffusivity_mm2_per_s": 1.9, "isochoric_heat_capacity_MJ_per_m3_K": 2.24, "heat_carriers": {"median_free_path_nm": 7.0, "median_speed_km_per_s": 2.8, "median_lifetime_ps": 2.8, "percent_of_heat_capacity_that_carries_half_the_heat": 3.3}, "frequency_below_which_heat_is_carried_cm-1": {"50%": 111, "90%": 399}, "percent_of_heat_by_frequency_cm-1": {"0 to 50": 17, "50 to 100": 28, "100 to 150": 15, "150 to 200": 13, "200 to 250": 7, "250 to 300": 4, "300 to 350": 3, "350 to 400": 3, "400 to 450": 3, "450 to 500": 2, "over 500": 5}, "percent_of_heat_by_branch": {"1": 9, "2": 17, "3": 11, "4": 15, "5": 5, "6": 3, "7 to 63": 41}, "modes_that_carry_the_most_heat": [{"branch": 4, "at": "q = (0, 1/7, 0)", "equivalent_wavevectors": 2, "frequency_cm-1": 58, "speed_km_per_s": 8.0, "lifetime_ps": 18, "percent_of_heat": 5.0}, {"branch": 1, "at": "q = (1/9, 1/7, 0)", "equivalent_wavevectors": 2, "frequency_cm-1": 39, "speed_km_per_s": 4.7, "lifetime_ps": 27, "percent_of_heat": 3.0}, {"branch": 2, "at": "q = (1/9, 0, 0)", "equivalent_wavevectors": 2, "frequency_cm-1": 36, "speed_km_per_s": 4.5, "lifetime_ps": 19, "percent_of_heat": 2.1}, {"branch": 2, "at": "q = (0, 1/7, 0)", "equivalent_wavevectors": 2, "frequency_cm-1": 31, "speed_km_per_s": 4.7, "lifetime_ps": 21, "percent_of_heat": 2.0}, {"branch": 2, "at": "q = (0, 0, 1/5)", "equivalent_wavevectors": 2, "frequency_cm-1": 39, "speed_km_per_s": 5.0, "lifetime_ps": 11, "percent_of_heat": 1.6}, {"branch": 2, "at": "q = (1/9, 1/7, 0)", "equivalent_wavevectors": 2, "frequency_cm-1": 42, "speed_km_per_s": 4.3, "lifetime_ps": 16, "percent_of_heat": 1.5}, {"branch": 2, "at": "q = (0, 1/7, 1/5)", "equivalent_wavevectors": 2, "frequency_cm-1": 45, "speed_km_per_s": 4.4, "lifetime_ps": 15, "percent_of_heat": 1.4}, {"branch": 4, "at": "q = (0, 1/7, 1/5)", "equivalent_wavevectors": 2, "frequency_cm-1": 80, "speed_km_per_s": 6.6, "lifetime_ps": 5.6, "percent_of_heat": 1.1}], "heat_capacity_weighted_anharmonic_linewidth_percent_of_frequency": 1.5, "cubic_forces_at_classical_thermal_displacements_percent_of_harmonic": 12, "four_phonon_percent_of_heat_carrying_phonons_scattering": 8, "tunnelling_percent_of_conductivity": 10}, "ground_state": {"method": "r²SCAN", "program": "dft", "energy_above_hull_meV_per_atom": 0, "magnetic_order": "none"}, "notes_on_the_results": {"notes": ["The direction of the lowest principal value lies 14° from c.", "The conductivity would be 9% higher without four-phonon scattering, and 2% lower in the relaxation-time approximation.", "Our own correction for the longest sound waves, which phono3py's mesh samples poorly, gives 10% of the conductivity.", "The grains' walls are taken to scatter every phonon. The conductivity in grains includes 0.44 W/(m K) of tunnelling, which was calculated again with the walls' scattering added to the modes' widths. The values by axis within one grain include tunnelling.", "Tunnelling isn't calculated again for the mean values without four-phonon scattering and with one isotope of each element, but is held at 0.44 W/(m K).", "By the fitted force constants, the lowest optical mode at Γ is 46 cm⁻¹, moving the atoms mostly along a, with 81% of its kinetic energy on Sr and 10% on O; and the lowest mode of the waves that double the cell, at q = (0, 1/2, 0), is 38 cm⁻¹, moving the atoms mostly along a, with 95% of its kinetic energy on Sr. Under 40 cm⁻¹ the fit can be off by tens of cm⁻¹, and can hide a weak instability. A mode can be low because its atoms are heavy, so these shares needn't show which atom is held most loosely.", "A separate calculation of its harmonic spectrum, by frozen waves, found no imaginary mode at its own wavevectors."]}, "run_times": {"this_property": ["Drawing of randomly displaced supercells: 5 s on 4 vCPUs (AMD EPYC).", "r²SCAN single point, 134 runs: from 5 s (84 atoms, 4 k-points) to 23 s (105 atoms, 6 k-points) on 16 vCPUs, summing to 22 min.", "r²SCAN single point, 12 runs: from 13 s (63 atoms, 4 k-points) to 17 s (84 atoms, 2 k-points) on 4 vCPUs (AMD EPYC), summing to 3.0 min.", "r²SCAN DFPT permittivity and Born charges with their ground state (21 atoms, 40 k-points, further k-points of its own for the field's response): 19 s on 16 vCPUs (AMD EPYC).", "phono3py and FourPhonon, phonon Boltzmann transport with three-phonon scattering and randomly sampled four-phonon processes, after a fit of force constants to given forces (21 atoms, 315 three-phonon q-points): 15 min on 16 vCPUs (AMD EPYC).", "Together these used 10 vCPU-hours."]}}